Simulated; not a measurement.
{"series": "Single impacts of Ar at 25 eV on Si(100), along the normal, aimed at point 2 of an evenly scattered sequence", "what_changes": "the surface's ending or coverage, and with it the atoms at the aim", "about": "These values are gathered from the members' own records, and the series may have further members that aren't given here. A pair of members is compared in the methods that have both. The methods disagree on it if two put it in opposite orders, each by more than any stated margin, and it's otherwise too close to tell if one is within that margin. Signs are counted likewise. A percentage is null where the mean size is within the margin. Agreement between methods doesn't show that they're right.", "quantities": [{"quantity": "the share of its energy that the projectile takes away, in %", "methods_and_checks": ["Each value is from one trajectory of a neutral atom into a slab at rest, by Born–Oppenheimer dynamics in VASP in the functional that is named. It hasn't been checked against measurements. The periodic cells are small, which can change what leaves and the damage. Such cells were tested against much larger ones with Ar, on a learned potential. Where either cell lost an atom off its top, both lost as many in about 70%. The counts of broken bonds differed by 28% of their mean. Bonds are judged by distance."], "members": [{"member": "Si(100)-(2×1), with one Br on each dimer atom", "note": "In r²SCAN: The Ar is reflected, and keeps 1.60 eV (6.4% of its energy). Nothing else leaves within 540 fs. No bond is left broken or new.", "r²SCAN": 6.4}, {"member": "Si(100)-(2×1), with one Cl on each dimer atom", "note": "In r²SCAN: The Ar is reflected, and keeps 0.24 eV (1.0% of its energy). Nothing else leaves within 482 fs. No bond is left broken or new. Its own record lists a doubt.", "r²SCAN": 1.0}, {"member": "Si(100)-(2×1), with one F on each dimer atom", "note": "In r²SCAN: The Ar is reflected, and keeps 1.74 eV (7.0% of its energy). Nothing else leaves within 416 fs. Once relaxed, atoms of the slab that have moved by over 1 Å: 1 F (it began 1.5 Å above the host's top). The furthest move is 4.63 Å. Bonds between its remaining atoms that are broken: 1 Si–F and 1 Si–Si. New ones: 1 Si–F (1.61 Å).", "r²SCAN": 7.0}, {"member": "Si(100)-(2×1), with one H on each dimer atom", "note": "In r²SCAN: The Ar is reflected, and keeps 0.80 eV (3.2% of its energy). Nothing else leaves within 544 fs. Once relaxed, atoms of the slab that have moved by over 1 Å: 2 Si and 2 H (the deepest began 4.0 Å beneath the host's top), of which 1 took a like atom's place. The furthest move is 9.32 Å. Bonds between its remaining atoms that are broken: 6 Si–Si and 1 Si–H. New ones: 8 Si–Si and 1 Si–H (1.51 to 2.67 Å). Its own record lists a doubt.", "r²SCAN": 3.2}, {"member": "bare Si(100), with buckled dimers (p(2×2))", "note": "In r²SCAN: The Ar is reflected, and keeps 1.30 eV (5.2% of its energy). Nothing else leaves within 414 fs. Once relaxed, atoms of the slab that have moved by over 1 Å: 3 Si (the deepest began 2.7 Å beneath the host's top), of which 1 took a like atom's place. The furthest move is 4.66 Å. Bonds between its remaining atoms that are broken: 8 Si–Si. New ones: 8 Si–Si (2.27 to 2.43 Å).", "r²SCAN": 5.2}, {"member": "bare Si(100), with buckled dimers (p(2×2)), after adding 10.2 Cl per nm²", "note": "In r²SCAN: The Ar is reflected, and keeps 2.45 eV (9.8% of its energy). Nothing else leaves within 524 fs. Once relaxed, atoms of the slab that have moved by over 1 Å: 2 Si and 1 Cl (the deepest began 4.3 Å beneath the host's top). The furthest move is 1.49 Å. Bonds between its remaining atoms that are broken: 2 Si–Si. New ones: 2 Si–Si (2.37 to 2.43 Å). Its own record lists a doubt.", "r²SCAN": 9.8}, {"member": "bare Si(100), with buckled dimers (p(2×2)), after adding 13.5 F per nm²", "note": "In r²SCAN: The Ar is reflected, and keeps 2.65 eV (10.6% of its energy). Nothing else leaves within 336 fs. Once relaxed, atoms of the slab that have moved by over 1 Å: 2 Si and 4 F (the deepest began 2.2 Å beneath the host's top), of which 2 took a like atom's place (1 with no change of bonds, as when a group turns). The furthest move is 3.67 Å. Bonds between its remaining atoms that are broken: 2 Si–Si and 2 Si–F. New ones: 2 Si–F and 1 Si–Si (1.63 to 2.45 Å).", "r²SCAN": 10.6}]}, {"quantity": "the projectile's greatest depth beneath the top layer of Si atoms, in Å", "methods_and_checks": ["Each value is from one trajectory of a neutral atom into a slab at rest, by Born–Oppenheimer dynamics in VASP in the functional that is named. It hasn't been checked against measurements. That layer's height is the one above which the slab at rest has about one such atom per 30 Å²."], "members": [{"member": "Si(100)-(2×1), with one Br on each dimer atom", "note": "Its highest Si, which is bonded to 3 Si and 1 Br, lies 0.0 Å above that layer, and its highest atom of any kind 2.1 Å.", "r²SCAN": 1.65}, {"member": "Si(100)-(2×1), with one Cl on each dimer atom", "note": "Its highest Si, which is bonded to 3 Si and 1 Cl, lies 0.0 Å above that layer, and its highest atom of any kind 1.9 Å. Its own record lists a doubt.", "r²SCAN": -2.59}, {"member": "Si(100)-(2×1), with one F on each dimer atom", "note": "Its highest Si, which is bonded to 3 Si and 1 F, lies 0.0 Å above that layer, and its highest atom of any kind 1.5 Å.", "r²SCAN": 0.09}, {"member": "Si(100)-(2×1), with one H on each dimer atom", "note": "Its highest Si, which is bonded to 3 Si and 1 H, lies 0.0 Å above that layer, and its highest atom of any kind 1.4 Å. Its own record lists a doubt.", "r²SCAN": -0.42}, {"member": "bare Si(100), with buckled dimers (p(2×2))", "note": "Its highest Si, which is bonded to 3 Si, lies 0.0 Å above that layer, and its highest atom of any kind 0.0 Å.", "r²SCAN": 1.31}, {"member": "bare Si(100), with buckled dimers (p(2×2)), after adding 10.2 Cl per nm²", "note": "Its highest Si, which is bonded to 1 Si and 3 Cl, lies 2.8 Å above that layer, and its highest atom of any kind 3.8 Å. Its own record lists a doubt.", "r²SCAN": 1.69}, {"member": "bare Si(100), with buckled dimers (p(2×2)), after adding 13.5 F per nm²", "note": "Its highest Si, which is bonded to 2 Si and 2 F, lies 0.2 Å above that layer, and its highest atom of any kind 1.2 Å.", "r²SCAN": 1.13}]}, {"quantity": "the greatest kinetic energy of any of the slab's atoms, in eV", "methods_and_checks": ["Each value is from one trajectory of a neutral atom into a slab at rest, by Born–Oppenheimer dynamics in VASP in the functional that is named. It hasn't been checked against measurements."], "members": [{"member": "Si(100)-(2×1), with one Br on each dimer atom", "r²SCAN": 8.47}, {"member": "Si(100)-(2×1), with one Cl on each dimer atom", "note": "Its own record lists a doubt.", "r²SCAN": 15.18}, {"member": "Si(100)-(2×1), with one F on each dimer atom", "r²SCAN": 5.97}, {"member": "Si(100)-(2×1), with one H on each dimer atom", "note": "Its own record lists a doubt.", "r²SCAN": 13.46}, {"member": "bare Si(100), with buckled dimers (p(2×2))", "r²SCAN": 8.99}, {"member": "bare Si(100), with buckled dimers (p(2×2)), after adding 10.2 Cl per nm²", "note": "Its own record lists a doubt.", "r²SCAN": 3.29}, {"member": "bare Si(100), with buckled dimers (p(2×2)), after adding 13.5 F per nm²", "r²SCAN": 6.89}]}, {"quantity": "the potential energy at the step with the greatest force on the projectile, in eV", "methods_and_checks": ["Single points in VASP on structures from one r²SCAN trajectory for each member, counted from the slab at rest and the projectile far away. All the methods share those structures, and what an impact leaves is partly chance, so their agreement doesn't make a jump between members a trend. No such energy has been checked against a measurement."], "members": [{"member": "Si(100)-(2×1), with one Br on each dimer atom", "r²SCAN": 13.03, "r²SCAN+rVV10": 12.83, "PBEsol": 12.12, "RPBE": 13.58}, {"member": "Si(100)-(2×1), with one Cl on each dimer atom", "note": "Its own record lists a doubt.", "r²SCAN": 12.23, "r²SCAN+rVV10": 12.12, "PBEsol": 11.47, "RPBE": 12.3}, {"member": "Si(100)-(2×1), with one F on each dimer atom", "r²SCAN": 4.51, "r²SCAN+rVV10": 4.4, "PBEsol": 4.24, "RPBE": 4.91}, {"member": "Si(100)-(2×1), with one H on each dimer atom", "note": "Its own record lists a doubt.", "r²SCAN": 10.71, "r²SCAN+rVV10": 10.55, "PBEsol": 9.95, "RPBE": 11.08}, {"member": "bare Si(100), with buckled dimers (p(2×2))", "r²SCAN": 10.47, "r²SCAN+rVV10": 10.31, "PBEsol": 9.69, "RPBE": 10.91}, {"member": "bare Si(100), with buckled dimers (p(2×2)), after adding 10.2 Cl per nm²", "note": "Its own record lists a doubt.", "r²SCAN": 13.86, "r²SCAN+rVV10": 13.62, "PBEsol": 12.47, "RPBE": 14.35}, {"member": "bare Si(100), with buckled dimers (p(2×2)), after adding 13.5 F per nm²", "r²SCAN": 5.83, "r²SCAN+rVV10": 5.67, "PBEsol": 5.48, "RPBE": 6.54, "HSE06": 5.89}], "agreement": {"margin": 0.2, "all methods": {"on_each_member's_sign": {"agree": 7, "disagree": 0}, "on_each_pair's_order": {"agree": 20, "disagree": 0, "too_close_to_tell": 1}}, "r²SCAN+rVV10 against r²SCAN": {"on_each_member's_sign": {"agree": 7, "disagree": 0}, "on_each_pair's_order": {"agree": 21, "disagree": 0}, "mean_difference": -0.163, "mean_absolute_difference_as_percent_of_the_mean_size": 1.6, "mean_absolute_difference_in_changes_between_members_as_percent_of_their_mean_size": 1.3}, "PBEsol against r²SCAN": {"on_each_member's_sign": {"agree": 7, "disagree": 0}, "on_each_pair's_order": {"agree": 21, "disagree": 0}, "mean_difference": -0.746, "mean_absolute_difference_as_percent_of_the_mean_size": 7.4, "mean_absolute_difference_in_changes_between_members_as_percent_of_their_mean_size": 10.2}, "RPBE against r²SCAN": {"on_each_member's_sign": {"agree": 7, "disagree": 0}, "on_each_pair's_order": {"agree": 20, "disagree": 0, "too_close_to_tell": 1}, "mean_difference": 0.433, "mean_absolute_difference_as_percent_of_the_mean_size": 4.3, "mean_absolute_difference_in_changes_between_members_as_percent_of_their_mean_size": 5.4}}}, {"quantity": "the lasting energy of the relaxed slab and of all that left it, in eV", "methods_and_checks": ["Single points in VASP on structures from one r²SCAN trajectory for each member, counted from the slab at rest and the projectile far away. All the methods share those structures, and what an impact leaves is partly chance, so their agreement doesn't make a jump between members a trend. No such energy has been checked against a measurement. The periodic cells are small, which can change what leaves and the damage. Such cells were tested against much larger ones with Ar, on a learned potential. Where either cell lost an atom off its top, both lost as many in about 70%. The counts of broken bonds differed by 28% of their mean. Bonds are judged by distance."], "members": [{"member": "Si(100)-(2×1), with one Br on each dimer atom", "note": "No bond is left broken or new."}, {"member": "Si(100)-(2×1), with one Cl on each dimer atom", "note": "No bond is left broken or new. Its own record lists a doubt."}, {"member": "Si(100)-(2×1), with one F on each dimer atom", "note": "One k-point couples the damage to its periodic images, so each method's value includes +0.02 eV, by which a shifted 2×2 mesh changes r²SCAN's on the same structures.", "r²SCAN": 1.8, "r²SCAN+rVV10": 1.75, "PBEsol": 1.94, "RPBE": 1.97}, {"member": "Si(100)-(2×1), with one H on each dimer atom", "note": "One k-point couples the damage to its periodic images, so each method's value includes +0.53 eV, by which a shifted 2×2 mesh changes r²SCAN's on the same structures. Its own record lists a doubt.", "r²SCAN": 7.97, "r²SCAN+rVV10": 7.88, "PBEsol": 6.77, "RPBE": 7.25}, {"member": "bare Si(100), with buckled dimers (p(2×2))", "note": "One k-point couples the damage to its periodic images, so each method's value includes +0.49 eV, by which a shifted 2×2 mesh changes r²SCAN's on the same structures.", "r²SCAN": 1.83, "r²SCAN+rVV10": 1.78, "PBEsol": 1.52, "RPBE": 1.92}, {"member": "bare Si(100), with buckled dimers (p(2×2)), after adding 10.2 Cl per nm²", "note": "One k-point couples the damage to its periodic images, so each method's value includes +0.14 eV, by which a shifted 2×2 mesh changes r²SCAN's on the same structures. Its own record lists a doubt.", "r²SCAN": 0.93, "r²SCAN+rVV10": 0.91, "PBEsol": 0.78, "RPBE": 1.12}, {"member": "bare Si(100), with buckled dimers (p(2×2)), after adding 13.5 F per nm²", "note": "One k-point couples the damage to its periodic images, so each method's value includes +0.17 eV, by which a shifted 2×2 mesh changes r²SCAN's on the same structures.", "r²SCAN": 4.38, "r²SCAN+rVV10": 4.31, "PBEsol": 3.84, "RPBE": 4.33}], "agreement": {"margin": 0.3, "all methods": {"on_each_member's_sign": {"agree": 5, "disagree": 0}, "on_each_pair's_order": {"agree": 9, "disagree": 0, "too_close_to_tell": 1}}, "r²SCAN+rVV10 against r²SCAN": {"on_each_member's_sign": {"agree": 5, "disagree": 0}, "on_each_pair's_order": {"agree": 9, "disagree": 0, "too_close_to_tell": 1}, "mean_difference": -0.056, "mean_absolute_difference_as_percent_of_the_mean_size": 1.7, "mean_absolute_difference_in_changes_between_members_as_percent_of_their_mean_size": 1.0}, "PBEsol against r²SCAN": {"on_each_member's_sign": {"agree": 5, "disagree": 0}, "on_each_pair's_order": {"agree": 9, "disagree": 0, "too_close_to_tell": 1}, "mean_difference": -0.412, "mean_absolute_difference_as_percent_of_the_mean_size": 13.8, "mean_absolute_difference_in_changes_between_members_as_percent_of_their_mean_size": 18.4}, "RPBE against r²SCAN": {"on_each_member's_sign": {"agree": 5, "disagree": 0}, "on_each_pair's_order": {"agree": 9, "disagree": 0, "too_close_to_tell": 1}, "mean_difference": -0.064, "mean_absolute_difference_as_percent_of_the_mean_size": 7.2, "mean_absolute_difference_in_changes_between_members_as_percent_of_their_mean_size": 12.2}}}]}